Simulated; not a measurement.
{"material": "Fm-3m CeO₂(110) on P2₁/c Ca₃WO₆(010)", "family": "junctions of semiconductors and insulators", "design": {"substrate": "Ca3WO6", "film": "CeO2", "fit": 1}, "method": "One abrupt interface between two stoichiometric slabs in vacuum, at 0 K, with the film strained to the substrate. Indices are on the axes of each space group's standard setting. Each crystal was relaxed beforehand in r²SCAN+rVV10 in VASP. The learned potential PET-MAD ranked its faces and endings, and with D3 chose the arrangement, and but for magnetic metals and some other magnets set the film's thinning and inner displacements and each slab's far face, which DFT holds as they are. r²SCAN+rVV10 in our DFT code (PAW, 480 eV, dipole correction) relaxed up to 6 Å on each side of the interface, and the same atoms of each slab alone, for up to three pairs of endings. The values are those of the pair with the highest work of separation less the cost of its two cuts, which is the potential's less what the bare slabs gain in DFT. Band edges are those of the unstrained bulk crystals in HSE06, plus any spin–orbit shift from r²SCAN in VASP, lined up by the atoms' potentials in each slab's middle, and followed to the interface along any field there.", "check_against_measurements": {"summary": "The valence offsets were compared with published measurements on 103 pairs, whatever face was measured, and the conduction offsets on 40, many of them derived from measured gaps. They were 0.91 and 0.93 eV off (root mean square). Half of the valence offsets were within 0.38 eV, but 19 missed by over 1 eV, and the worst by 3.9 eV. Sorted afterwards, those with a face that is said to be made neutral by a partly filled plane, or with a warning of a field, did no better than predicting no change, and those with a gap of over 6 eV were about 1.2 eV off. The work and the dipole are unchecked. About a fifth of the library was added after this comparison: most of its magnets, ordered alloys and semimetals, every crystal of over 24 atoms, and those with Pr, Nd or a noble gas.", "properties": {"valence offset": {"bar": "missed, with a mean error in a change of 0.92 eV, against a bar of 0.35 and 1.76 for predicting no change", "least_change_taken_as_resolved": "0.95 eV"}, "conduction offset": {"bar": "missed, with a mean error in a change of 0.70 eV, against a bar of 0.35 and 1.42 for predicting no change", "least_change_taken_as_resolved": "0.95 eV"}}}, "warnings": ["Nothing tests how far the two crystals would react in time, or whether this interface could be grown. Other faces, endings or oxygen contents can give very different values."], "caution": "Some of these results are doubtful; see the notes after them.", "substrate": {"formula": "Ca3WO6", "space_group": "P2_1/c", "lattice_lengths_A": [5.518, 5.811, 9.664], "face": "(010)", "cells_in_the_ending": 1, "outer_planes_before_relaxing": "O₂, CaO at 1.0 Å, CaW at 1.3 Å, CaO at 1.6 Å", "on_the_relaxed_bare_face": "each element's outermost atom lies at a depth of 0.0 Å for O, 0.7 Å for Ca and 1.2 Å for W", "hse06_gap_eV": 4.62, "r2scan_rvv10_gap_without_spin_orbit_coupling_eV": 3.63, "spin_orbit_coupling_included": true, "bare_ionisation_energy_eV": 7.36, "bare_electron_affinity_eV": 2.74}, "film": {"formula": "CeO2", "space_group": "Fm-3m", "lattice_lengths_A": [5.422, 5.422, 5.422], "face": "(110)", "cells_in_the_ending": 1, "outer_planes_before_relaxing": "CeO₂, CeO₂ at 1.9 Å", "on_the_relaxed_bare_face": "each element's outermost atom lies at a depth of 0.0 Å for O and 0.1 Å for Ce", "note": "The lattice lengths are the unstrained crystal's, and the bare levels the strained film's.", "hse06_gap_eV": 3.48, "r2scan_rvv10_gap_without_spin_orbit_coupling_eV": 2.23, "spin_orbit_coupling_included": true, "bare_ionisation_energy_eV": 6.11, "bare_electron_affinity_eV": 2.64}, "fit": "2 cells of CeO₂(110) on 1 of Ca₃WO₆(010), with [001] along [100], in 44.0 Å² and 130 atoms; the film is strained by +4.0% and +1.7% in the plane and −2.6% along its normal", "values": {"valence_offset_eV": -0.19, "conduction_offset_eV": -1.33, "work_of_separation_J_per_m2": 1.5, "shortest_distance_across_A": 2.19, "interface_dipole_eV": -1.43, "alignment": "staggered (type II), with the lower conduction edge in CeO₂ and the higher valence edge in Ca₃WO₆"}, "standard_errors": {}, "definitions": {"valence_offset_eV": "The film's valence edge less the substrate's.", "conduction_offset_eV": "The film's conduction edge less the substrate's.", "work_of_separation_J_per_m2": "The energy to part the interface into two relaxed slabs, with the film still strained.", "shortest_distance_across_A": "The shortest distance between an atom of the substrate and one of the film.", "interface_dipole_eV": "How far joining raises the film's levels against the substrate's, from where a common vacuum level puts them."}, "search": ["the learned potential PET-MAD, with D3's dispersion, relaxed 32 placings of 2 pairs of endings, and has a work of separation of 1.61 J/m² for this one", "Ca₃WO₆ ends, before relaxing and in one cell of its face, in O₂, CaO at 1.0 Å, CaW at 1.3 Å, CaO at 1.6 Å", "CeO₂ ends, before relaxing and in one cell of its face, in CeO₂, CeO₂ at 1.9 Å"], "other_endings": ["in the same DFT with Ca₃WO₆ ending in O, O at 0.6 Å, CaO at 1.3 Å, CaW at 1.6 Å (the cut goes through a plane of O₂, and leaves it partly filled, with O), which ranks 0.30 J/m² behind: valence offset +0.15 eV, conduction offset −1.00 eV, dipole −1.16 eV and work of separation 1.25 J/m², with a bare ionisation energy of 7.42 eV for Ca₃WO₆ and Ce–O nearest across (its joined cell's furthest atom, of O, moved 2.14 Å; less sure, for a rearranged joined cell and the start of a reaction or of mixing)"], "bonding": "shortest distance across 2.19 Å (Ce–O, the film's atom first); contacts within 1.17 times their covalent radii and 0.7 Å of both atoms' shortest: Ce–O 4.5 per nm² at 2.19–2.38 Å, O–Ca 6.8 per nm² at 2.28–2.43 Å", "structure": {"cell_A": [[5.518, 0.0, 0.0], [-0.049, 7.967, 0.0], [0.0, 0.0, 51.2]], "symbols": "O O Ca O Ca W O Ca O O O O Ca O Ca W O Ca O O O O Ca O Ca W O Ca O O O O Ca O Ca W O Ca O O O O Ca O Ca W O Ca O O O O Ca O Ca W O Ca O O O O Ca O Ca W O Ca O O Ce O O Ce O O Ce O O Ce O O Ce O O Ce O O Ce O O Ce O O Ce O O Ce O O Ce O O Ce O O Ce O O Ce O O Ce O O Ce O O Ce O O Ce O O Ce O O Ce O O", "substrate_atoms": 70, "positions_from_the_learned_potential_A": [[0.61, 3.94, 6.52], [1.23, 0.2, 6.61], [0.15, 5.95, 7.25], [3.31, 1.77, 7.06], [2.67, 3.96, 7.2], [2.68, 0.15, 7.71], [2.41, 6.21, 7.69], [-0.0, 2.08, 7.51], [4.42, 7.69, 8.24], [4.51, 4.57, 8.8], [1.94, 0.57, 9.29], [1.61, 3.69, 9.32], [2.81, 5.79, 10.04], [4.9, 2.21, 9.94], [5.45, 0.04, 10.33], [-0.0, 3.99, 10.29], [0.58, 5.82, 10.61], [2.71, 2.2, 10.76], [3.95, 4.34, 11.4], [3.63, 7.4, 11.63], [0.9, 3.42, 11.94], [1.19, 0.4, 12.22], [5.39, 6.02, 12.89], [3.39, 1.79, 12.93], [2.73, 3.98, 13.24], [2.76, 0.0, 13.24], [2.08, 6.17, 13.55], [0.08, 1.94, 13.59], [4.28, 7.56, 14.25], [4.57, 4.55, 14.54], [1.84, 0.57, 14.84], [1.55, 3.58, 15.13], [2.81, 5.93, 15.8], [4.87, 2.19, 15.83], [0.0, 0.0, 16.14], [-0.02, 3.98, 16.14], [0.6, 5.78, 16.46], [2.65, 2.04, 16.49], [3.92, 4.39, 17.16], [3.63, 7.4, 17.45], [0.9, 3.42, 17.75], [1.19, 0.4, 18.03], [5.39, 6.02, 18.7], [3.39, 1.79, 18.74], [2.73, 3.98, 19.05], [2.76, 0.0, 19.05], [2.08, 6.17, 19.36], [0.08, 1.94, 19.4], [4.28, 7.56, 20.07], [4.57, 4.55, 20.35], [1.82, 0.56, 20.65], [1.54, 3.63, 20.94], [2.82, 5.84, 21.47], [4.97, 2.15, 21.63], [0.01, 7.96, 22.07], [-0.0, 4.02, 22.03], [0.62, 5.77, 22.26], [2.8, 2.14, 22.1], [3.79, 4.29, 22.81], [3.35, 7.58, 22.94], [0.74, 3.41, 23.64], [0.96, 0.49, 24.34], [-0.02, 6.1, 26.23], [3.19, 1.84, 24.49], [2.66, 4.14, 24.63], [2.66, 7.96, 24.55], [2.09, 6.28, 25.12], [5.21, 2.06, 25.74], [3.97, 7.9, 25.94], [4.28, 4.14, 26.2], [0.38, 2.07, 44.55], [1.69, 0.06, 44.67], [4.61, 4.07, 44.68], [3.16, 0.08, 43.02], [4.52, 2.07, 42.88], [1.75, 2.06, 42.88], [0.39, 2.07, 40.96], [1.77, 0.07, 41.02], [4.54, 0.08, 41.02], [3.13, 4.06, 39.17], [4.52, 2.07, 39.17], [1.77, 2.07, 39.17], [0.39, 2.07, 37.3], [1.75, 4.06, 37.3], [4.54, 0.07, 37.3], [3.16, 0.07, 35.43], [4.52, 2.07, 35.43], [1.77, 2.07, 35.43], [0.39, 2.07, 33.56], [1.77, 0.07, 33.56], [4.51, 4.06, 33.56], [3.16, 0.09, 31.76], [4.51, 2.08, 31.71], [1.77, 2.06, 31.71], [0.38, 2.07, 29.74], [1.74, 0.1, 29.86], [4.52, 0.12, 29.9], [3.11, 0.11, 28.15], [4.42, 1.97, 27.99], [1.72, 2.04, 27.81], [0.36, 6.05, 44.55], [1.66, 4.04, 44.67], [4.63, 0.08, 44.68], [3.13, 4.06, 43.02], [4.5, 6.05, 42.88], [1.73, 6.04, 42.88], [0.36, 6.05, 40.96], [1.75, 4.05, 41.02], [4.52, 4.06, 41.02], [3.16, 0.07, 39.17], [4.5, 6.05, 39.17], [1.74, 6.05, 39.17], [0.36, 6.05, 37.3], [1.77, 0.07, 37.3], [4.51, 4.06, 37.3], [3.13, 4.06, 35.43], [4.5, 6.05, 35.43], [1.74, 6.05, 35.43], [0.36, 6.05, 33.56], [1.75, 4.06, 33.56], [4.54, 0.07, 33.56], [3.13, 4.04, 31.74], [4.48, 6.03, 31.7], [1.74, 6.05, 31.7], [0.34, 6.05, 29.81], [1.77, 4.02, 29.83], [4.55, 4.02, 29.82], [3.18, 4.04, 28.07], [4.3, 6.13, 28.16], [1.56, 6.06, 27.95]], "relaxed_positions_A": [[0.61, 3.94, 6.52], [1.23, 0.2, 6.61], [0.15, 5.95, 7.25], [3.31, 1.77, 7.06], [2.67, 3.96, 7.2], [2.68, 0.15, 7.71], [2.41, 6.21, 7.69], [-0.0, 2.08, 7.51], [4.42, 7.69, 8.24], [4.51, 4.57, 8.8], [1.94, 0.57, 9.29], [1.61, 3.69, 9.32], [2.81, 5.79, 10.04], [4.9, 2.21, 9.94], [5.45, 0.04, 10.33], [-0.0, 3.99, 10.29], [0.58, 5.82, 10.61], [2.71, 2.2, 10.76], [3.95, 4.34, 11.4], [3.63, 7.4, 11.63], [0.9, 3.42, 11.94], [1.19, 0.4, 12.22], [5.39, 6.02, 12.89], [3.39, 1.79, 12.93], [2.73, 3.98, 13.24], [2.76, 0.0, 13.24], [2.08, 6.17, 13.55], [0.08, 1.94, 13.59], [4.28, 7.56, 14.25], [4.57, 4.55, 14.54], [1.84, 0.57, 14.84], [1.55, 3.58, 15.13], [2.81, 5.93, 15.8], [4.87, 2.19, 15.83], [0.0, 0.0, 16.14], [-0.02, 3.98, 16.14], [0.6, 5.78, 16.46], [2.65, 2.04, 16.49], [3.92, 4.39, 17.16], [3.63, 7.4, 17.45], [0.9, 3.42, 17.75], [1.19, 0.4, 18.03], [5.39, 6.02, 18.7], [3.39, 1.79, 18.74], [2.73, 3.98, 19.05], [2.76, 0.0, 19.05], [2.08, 6.17, 19.36], [0.08, 1.94, 19.4], [4.28, 7.56, 20.07], [4.57, 4.55, 20.35], [1.81, 0.56, 20.65], [1.54, 3.63, 20.94], [2.81, 5.84, 21.47], [4.97, 2.15, 21.63], [-0.0, 7.96, 22.06], [-0.0, 4.02, 22.03], [0.61, 5.77, 22.28], [2.79, 2.14, 22.1], [3.79, 4.28, 22.81], [3.34, 7.58, 22.95], [0.75, 3.39, 23.63], [0.94, 0.47, 24.38], [-0.02, 6.12, 26.22], [3.19, 1.83, 24.48], [2.66, 4.13, 24.62], [2.65, 7.96, 24.56], [2.11, 6.27, 25.13], [5.21, 2.07, 25.72], [3.95, 7.91, 25.96], [4.29, 4.16, 26.2], [0.39, 2.08, 44.58], [1.7, 0.07, 44.71], [4.62, 4.08, 44.71], [3.17, 0.09, 43.05], [4.53, 2.09, 42.91], [1.76, 2.07, 42.91], [0.4, 2.09, 41.0], [1.78, 0.08, 41.05], [4.56, 0.09, 41.05], [3.14, 4.07, 39.2], [4.53, 2.08, 39.2], [1.78, 2.08, 39.2], [0.4, 2.08, 37.33], [1.76, 4.07, 37.33], [4.55, 0.09, 37.33], [3.17, 0.09, 35.46], [4.53, 2.08, 35.46], [1.78, 2.08, 35.46], [0.4, 2.08, 33.59], [1.78, 0.09, 33.6], [4.53, 4.07, 33.6], [3.17, 0.1, 31.77], [4.53, 2.09, 31.74], [1.78, 2.09, 31.73], [0.38, 2.08, 29.77], [1.76, 0.12, 29.89], [4.53, 0.12, 29.91], [3.12, 0.11, 28.16], [4.43, 2.0, 28.02], [1.73, 2.04, 27.81], [0.37, 6.06, 44.58], [1.67, 4.05, 44.71], [4.64, 0.1, 44.71], [3.14, 4.07, 43.05], [4.51, 6.07, 42.91], [1.74, 6.06, 42.91], [0.37, 6.07, 41.0], [1.76, 4.07, 41.05], [4.53, 4.07, 41.05], [3.17, 0.09, 39.2], [4.51, 6.06, 39.2], [1.75, 6.06, 39.2], [0.37, 6.06, 37.33], [1.78, 0.09, 37.33], [4.53, 4.07, 37.33], [3.14, 4.07, 35.46], [4.51, 6.06, 35.46], [1.75, 6.06, 35.46], [0.37, 6.06, 33.59], [1.76, 4.07, 33.6], [4.55, 0.09, 33.6], [3.14, 4.06, 31.75], [4.5, 6.05, 31.73], [1.75, 6.06, 31.73], [0.35, 6.07, 29.83], [1.8, 4.04, 29.83], [4.57, 4.04, 29.84], [3.2, 4.04, 28.09], [4.32, 6.13, 28.17], [1.58, 6.12, 27.95]], "largest_force_eV_per_A": 0.023}, "notes_on_the_results": {"warnings": ["The joined cell has rearranged, moving an atom of Ca in Ca₃WO₆ by 1.7 Å, and another search could end elsewhere."]}, "run_times": ["structure search with the learned potential PET-MAD and D3 (130 atoms): 566 s on 16 vCPUs (AMD EPYC).", "r²SCAN+rVV10 potentials and edges of a bulk crystal in our DFT code (20 atoms): 10 s on 16 vCPUs (Intel Xeon).", "HSE06 band edges of a bulk crystal in our DFT code (20 atoms): 14 s on 60 vCPUs (Intel Xeon).", "r²SCAN+rVV10 potentials and edges of a bulk crystal in our DFT code (3 atoms): 14 s on 16 vCPUs (AMD EPYC).", "HSE06 band edges of a bulk crystal in our DFT code (3 atoms): 74 s on 16 vCPUs (AMD EPYC).", "r²SCAN+rVV10 relaxation of a slab in our DFT code, 5 runs (60 to 130 atoms): 1,124 to 6,265 s each on 16 vCPUs (AMD EPYC, Intel Xeon).", "r²SCAN+rVV10 single point of a slab in our DFT code, 3 runs (60 to 130 atoms): 427 to 12,776 s each on 16 vCPUs (Intel Xeon).", "r²SCAN+rVV10 relaxation of a slab in our DFT code, 2 runs (70 atoms): 92 to 96 s each on 16 vCPUs (Intel Xeon).", "r²SCAN+rVV10 single point of a slab in our DFT code, 2 runs (70 atoms): 62 to 94 s each on 16 vCPUs (Intel Xeon)."]}